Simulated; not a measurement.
{"material": "Fm-3m Na₂Se(111) on Pm-3m KMgH₃(100)", "family": "junctions of semiconductors and insulators", "design": {"substrate": "KMgH3", "film": "Na2Se", "fit": 1}, "method": "One abrupt interface between two stoichiometric slabs in vacuum, at 0 K, with the film strained to the substrate. Indices are on the axes of each space group's standard setting. Each crystal was relaxed beforehand in r²SCAN+rVV10 in VASP. The learned potential PET-MAD ranked its faces and endings, and with D3 chose the arrangement, and but for magnetic metals and some other magnets set the film's thinning and inner displacements and each slab's far face, which DFT holds as they are. r²SCAN+rVV10 in our DFT code (PAW, 480 eV, dipole correction) relaxed up to 6 Å on each side of the interface, and the same atoms of each slab alone, for up to three pairs of endings. The values are those of the pair with the highest work of separation less the cost of its two cuts, which is the potential's less what the bare slabs gain in DFT. A further search with PET-MAD and D3 then tried KMgH₃(100) with further neutral cuts. Its best pair of endings was relaxed in the same way, with its next if that was within 0.5 J/m², unless the potential put them over 1.5 J/m² behind the first search's best. They're ranked against single points of the first search's leading pair on that build, whose relaxed bare film they use where they share it. In that ranking the cuts' costs are from the bare slabs' DFT energies. Any lead of under 0.4 J/m² then counts as a tie, as does one against a further pair that rests on the cost of a slab whose two faces are unlike. Band edges are those of the unstrained bulk crystals in HSE06, plus any spin–orbit shift, lined up by the atoms' potentials in each slab's middle, and followed to the interface along any field there. The spin–orbit shifts of Na₂Se are from r²SCAN in VASP.", "check_against_measurements": {"summary": "The valence offsets were compared with published measurements on 103 pairs, whatever face was measured, and the conduction offsets on 40, many of them derived from measured gaps. They were 0.91 and 0.93 eV off (root mean square). Half of the valence offsets were within 0.38 eV, but 19 missed by over 1 eV, and the worst by 3.9 eV. Sorted afterwards, those with a face that is said to be made neutral by a partly filled plane, or with a warning of a field, did no better than predicting no change, and those with a gap of over 6 eV were about 1.2 eV off. The work and the dipole are unchecked. About a fifth of the library was added after this comparison: most of its magnets, ordered alloys and semimetals, every crystal of over 24 atoms, and those with Pr, Nd or a noble gas.", "properties": {"valence offset": {"bar": "missed, with a mean error in a change of 0.92 eV, against a bar of 0.35 and 1.76 for predicting no change", "least_change_taken_as_resolved": "0.95 eV"}, "conduction offset": {"bar": "missed, with a mean error in a change of 0.70 eV, against a bar of 0.35 and 1.42 for predicting no change", "least_change_taken_as_resolved": "0.95 eV"}}}, "known_limit": "Our DFT code often warns that a k-mesh, which is shifted off Γ, lacks the crystal's symmetry. For 107 bulk crystals with that warning, the HSE06 gaps were within 0.1 eV of VASP's. Its effect on the slabs is untested.", "warnings": ["Nothing tests how far the two crystals would react in time, or whether this interface could be grown. Other faces, endings or oxygen contents can give very different values."], "caution": "Some of these results are doubtful; see the notes after them.", "substrate": {"formula": "KMgH3", "space_group": "Pm-3m", "lattice_lengths_A": [3.974, 3.974, 3.974], "face": "(100)", "cells_in_the_ending": 2, "outer_planes_before_relaxing": "Mg₂H₄, K₂H₂ at 2.0 Å", "on_the_relaxed_bare_face": "each element's outermost atom lies at a depth of 0.0 Å for H, 0.1 Å for Mg and 2.0 Å for K", "hse06_gap_eV": 3.62, "r2scan_rvv10_gap_without_spin_orbit_coupling_eV": 3.22, "spin_orbit_coupling_included": false, "bare_ionisation_energy_eV": 5.25, "bare_electron_affinity_eV": 1.63}, "film": {"formula": "Na2Se", "space_group": "Fm-3m", "lattice_lengths_A": [6.736, 6.736, 6.736], "face": "(111)", "cells_in_the_ending": 1, "outer_planes_before_relaxing": "Na, Se at 1.0 Å, Na at 1.9 Å", "on_the_relaxed_bare_face": "each element's outermost atom lies at a depth of 0.0 Å for Na and 0.9 Å for Se", "note": "The lattice lengths are the unstrained crystal's, and the bare levels the strained film's.", "hse06_gap_eV": 2.95, "r2scan_rvv10_gap_without_spin_orbit_coupling_eV": 2.66, "spin_orbit_coupling_included": true, "bare_ionisation_energy_eV": 4.27, "bare_electron_affinity_eV": 1.32}, "fit": "5 cells of Na₂Se(111) on 6 of KMgH₃(100), with [1-21] along [001], in 94.7 Å² and 225 atoms; the film is strained by +0.1% and −3.7% in the plane and +1.3% along its normal", "values": {"valence_offset_eV": 0.24, "conduction_offset_eV": -0.43, "work_of_separation_J_per_m2": 0.56, "shortest_distance_across_A": 2.23, "interface_dipole_eV": -0.75, "alignment": "straddling (type I), with the lower conduction edge in Na₂Se and the higher valence edge in Na₂Se"}, "standard_errors": {"work_of_separation_J_per_m2": 0.11, "valence_offset_eV": 0.09, "conduction_offset_eV": 0.09, "interface_dipole_eV": 0.65, "shortest_distance_across_A": 0.05}, "definitions": {"valence_offset_eV": "The film's valence edge less the substrate's.", "conduction_offset_eV": "The film's conduction edge less the substrate's.", "work_of_separation_J_per_m2": "The energy to part the interface into two relaxed slabs, with the film still strained.", "shortest_distance_across_A": "The shortest distance between an atom of the substrate and one of the film.", "interface_dipole_eV": "How far joining raises the film's levels against the substrate's, from where a common vacuum level puts them.", "standard_errors": "Rough allowances for tied endings, a field in a slab, charge in r²SCAN's bands or a semimetal's gap on the k-mesh. They aren't statistical, and leave out the method's own error."}, "search": ["the learned potential PET-MAD, with D3's dispersion, relaxed 32 placings in its first search and 32 more in its further one, and has a work of separation of 0.69 J/m² for the reported placing", "KMgH₃ ends, before relaxing and in 2 cells of its face, in Mg₂H₄, K₂H₂ at 2.0 Å", "Na₂Se ends, before relaxing and in one cell of its face, in Na, Se at 1.0 Å, Na at 1.9 Å"], "other_endings": ["in the same DFT with KMgH₃ ending in K₂H₂, Mg₂H₄ at 2.0 Å, which ranks 0.22 J/m² behind: valence offset +0.07 eV, conduction offset −0.60 eV, dipole +0.55 eV and work of separation 0.34 J/m², with a bare ionisation energy of 3.78 eV for KMgH₃ and Na–H nearest across (its joined cell's furthest atom, of Na, moved 0.21 Å)", "in the same functional, on the earlier build, with KMgH₃ ending in KH, Mg₂H₄ at 2.0 Å, which ranks 0.50 J/m² behind: valence offset +0.27 eV, conduction offset −0.40 eV, dipole +0.26 eV and work of separation 0.28 J/m², with a bare ionisation energy of 4.28 eV for KMgH₃ and Na–H nearest across (its joined cell's furthest atom, of Na, moved 0.51 Å)"], "bonding": "shortest distance across 2.23 Å (Na–H, the film's atom first); contacts within 1.17 times their covalent radii and 0.7 Å of both atoms' shortest: Na–H 3.2 per nm² at 2.23–2.30 Å, Se–Mg 4.2 per nm² at 2.83–3.01 Å, Na–Mg 2.1 per nm² at 2.98 Å", "structure": {"cell_A": [[0.0, 7.947, 0.0], [-11.921, -3.974, 0.0], [0.0, 0.0, 51.2]], "symbols": "K H K H Mg H H Mg H H K H K H Mg H H Mg H H K H K H Mg H H Mg H H K H K H Mg H H Mg H H K H K H Mg H H Mg H H K H K H Mg H H Mg H H K H K H Mg H H Mg H H K H K H Mg H H Mg H H K H K H Mg H H Mg H H K H K H Mg H H Mg H H K H K H Mg H H Mg H H K H K H Mg H H Mg H H K H K H Mg H H Mg H H K H K H Mg H H Mg H H K H K H Mg H H Mg H H Na Se Na Na Se Na Na Se Na Na Se Na Na Se Na Na Se Na Na Se Na Na Se Na Na Se Na Na Se Na Na Se Na Na Se Na Na Se Na Na Se Na Na Se Na Na Se Na Na Se Na Na Se Na Na Se Na Na Se Na Na Se Na Na Se Na Na Se Na Na Se Na Na Se Na", "substrate_atoms": 150, "positions_from_the_learned_potential_A": [[-7.95, -0.01, 6.93], [-9.94, -1.99, 6.89], [-7.95, 3.97, 6.93], [-9.94, 1.98, 6.89], [-9.93, -1.99, 8.86], [-7.95, -1.99, 8.88], [-5.96, 3.97, 8.88], [-9.94, 1.98, 8.86], [-7.95, 1.99, 8.89], [-9.94, 3.97, 8.88], [-7.95, -0.0, 10.85], [-9.93, -1.99, 10.86], [-7.95, 3.97, 10.85], [-9.94, 1.99, 10.86], [-9.93, -1.99, 12.83], [-7.95, -1.99, 12.83], [-5.96, 3.97, 12.83], [-9.93, 1.99, 12.83], [-7.95, 1.99, 12.83], [-9.93, 3.97, 12.83], [-7.95, 0.0, 14.81], [-9.93, -1.99, 14.81], [-7.95, 3.97, 14.81], [-9.93, 1.99, 14.81], [-9.93, -1.99, 16.8], [-7.95, -1.99, 16.8], [-5.96, 3.97, 16.8], [-9.93, 1.99, 16.8], [-7.95, 1.99, 16.8], [-9.93, 3.97, 16.8], [-7.95, 0.0, 18.79], [-9.93, -1.99, 18.79], [-7.95, 3.97, 18.79], [-9.93, 1.99, 18.79], [-9.92, -1.99, 20.77], [-7.94, -1.99, 20.77], [-5.96, 3.98, 20.77], [-9.93, 1.99, 20.73], [-7.95, 1.99, 20.75], [-9.93, 3.99, 20.77], [-7.93, -0.03, 22.73], [-9.91, -1.99, 22.81], [-7.92, 4.01, 22.78], [-9.94, 1.99, 22.64], [-9.88, -1.97, 24.85], [-7.86, -1.91, 24.79], [-5.9, 4.0, 24.74], [-10.0, 1.94, 24.49], [-8.06, 1.94, 24.53], [-9.92, 3.92, 24.78], [-0.0, 7.94, 6.93], [-1.99, 5.95, 6.89], [-11.92, -0.0, 6.93], [-2.0, 1.98, 6.89], [-1.99, 5.96, 8.86], [-0.0, 5.96, 8.88], [-9.94, -0.0, 8.88], [-1.99, 1.98, 8.86], [-0.0, 1.99, 8.89], [-1.99, 3.97, 8.88], [-0.0, -0.0, 10.85], [-1.99, 5.96, 10.86], [-0.0, 3.97, 10.85], [-1.99, 1.99, 10.86], [-1.99, 5.96, 12.83], [0.0, 5.96, 12.83], [-9.93, -0.0, 12.83], [-1.99, 1.99, 12.83], [0.0, 1.99, 12.83], [-1.99, 3.97, 12.83], [0.0, 0.0, 14.81], [-1.99, 5.96, 14.81], [0.0, 3.97, 14.81], [-1.99, 1.99, 14.81], [-1.99, 5.96, 16.8], [0.0, 5.96, 16.8], [-9.93, -0.0, 16.8], [-1.99, 1.99, 16.8], [0.0, 1.99, 16.8], [-1.99, 3.97, 16.8], [0.0, 0.0, 18.79], [-1.99, 5.96, 18.79], [0.0, 3.97, 18.79], [-1.99, 1.99, 18.79], [-1.98, 5.97, 20.74], [-11.92, 1.99, 20.74], [-9.93, -0.01, 20.76], [-2.0, 1.98, 20.77], [-11.92, -1.99, 20.78], [-1.99, 3.96, 20.76], [-11.92, -3.91, 22.77], [-1.99, 5.97, 22.64], [-11.92, -0.07, 22.7], [-2.01, 1.98, 22.82], [-1.9, 5.92, 24.5], [-11.91, 1.93, 24.4], [-9.99, 0.03, 24.76], [-2.04, 2.0, 24.85], [-11.92, -1.93, 24.82], [-1.91, 4.01, 24.76], [-3.98, 3.97, 6.93], [-5.96, 1.98, 6.89], [-3.97, -0.0, 6.93], [-5.97, 5.95, 6.89], [-5.96, 1.98, 8.86], [-3.98, 1.99, 8.88], [-1.99, -0.0, 8.88], [-5.96, 5.96, 8.86], [-3.98, 5.96, 8.89], [-5.96, -0.0, 8.88], [-3.98, 3.97, 10.85], [-5.96, 1.99, 10.86], [-3.98, -0.0, 10.85], [-5.97, -1.99, 10.86], [-5.96, 1.99, 12.83], [-3.97, 1.99, 12.83], [-1.99, 0.0, 12.83], [-5.96, 5.96, 12.83], [-3.97, 5.96, 12.83], [-5.96, 0.0, 12.83], [-3.97, 3.97, 14.81], [-5.96, 1.99, 14.81], [-3.97, 0.0, 14.81], [-5.96, 5.96, 14.81], [-5.96, 1.99, 16.8], [-3.97, 1.99, 16.8], [-1.99, 0.0, 16.8], [-5.96, 5.96, 16.8], [-3.97, 5.96, 16.8], [-5.96, 0.0, 16.8], [-3.97, 3.97, 18.79], [-5.96, 1.99, 18.79], [-3.97, 0.0, 18.79], [-5.96, 5.96, 18.79], [-5.97, 1.99, 20.77], [-3.98, 1.99, 20.77], [-1.99, 0.01, 20.77], [-5.94, 5.96, 20.77], [-3.97, 5.97, 20.75], [-5.96, 0.01, 20.77], [-3.99, 3.95, 22.74], [-5.98, 2.0, 22.76], [-3.99, 0.04, 22.78], [-5.93, -1.97, 22.76], [-6.12, 2.01, 24.75], [-4.06, 2.06, 24.79], [-1.99, -0.05, 24.78], [-5.8, 5.98, 24.76], [-3.85, 5.91, 24.56], [-6.02, 0.03, 24.74], [-7.18, -0.34, 44.31], [-4.79, 0.96, 43.39], [-4.79, 6.25, 42.34], [-4.8, 0.98, 40.43], [-4.8, 6.26, 39.42], [-7.18, -0.38, 38.42], [-4.8, 6.28, 36.49], [-7.18, -0.36, 35.49], [-4.8, 0.94, 34.48], [-7.18, -0.34, 32.55], [-4.8, 0.96, 31.55], [-4.82, 6.24, 30.53], [-4.81, 1.02, 28.61], [-4.93, 6.28, 27.58], [-7.52, -0.24, 26.48], [-0.02, 3.63, 44.31], [-9.56, 0.96, 43.39], [-9.56, -1.7, 42.34], [-9.57, 0.98, 40.43], [-9.56, -1.69, 39.42], [-0.03, 3.59, 38.42], [-9.56, -1.67, 36.49], [-0.03, 3.61, 35.49], [-9.57, 0.94, 34.48], [-0.03, 3.63, 32.55], [-9.56, 0.96, 31.55], [-9.57, -1.72, 30.58], [-9.59, 0.96, 28.69], [-9.65, -1.67, 27.64], [-0.01, 3.78, 26.4], [-9.56, 3.63, 44.31], [-7.17, 4.94, 43.39], [-7.17, 2.27, 42.34], [-7.19, 4.95, 40.43], [-7.18, 2.28, 39.42], [-9.57, 3.59, 38.42], [-7.18, 2.31, 36.49], [-9.56, 3.61, 35.49], [-7.18, 4.91, 34.48], [-9.56, 3.63, 32.55], [-7.18, 4.93, 31.55], [-7.16, 2.26, 30.53], [-7.16, 4.99, 28.6], [-7.04, 2.31, 27.57], [-9.47, 3.61, 26.95], [-4.79, 3.63, 44.31], [-2.41, 4.94, 43.39], [-2.4, 2.27, 42.34], [-2.42, 4.95, 40.43], [-2.41, 2.28, 39.42], [-4.8, 3.59, 38.42], [-2.41, 2.31, 36.49], [-4.8, 3.61, 35.49], [-2.41, 4.91, 34.48], [-4.8, 3.63, 32.55], [-2.41, 4.93, 31.55], [-2.41, 2.25, 30.58], [-2.38, 4.94, 28.68], [-2.3, 2.3, 27.64], [-4.44, 3.73, 26.5], [-2.41, -0.34, 44.31], [-0.02, 0.96, 43.39], [-0.02, 6.25, 42.34], [-0.03, 0.98, 40.43], [-0.03, 6.26, 39.42], [-2.41, -0.38, 38.42], [-0.03, 6.28, 36.49], [-2.41, -0.36, 35.49], [-0.03, 0.94, 34.48], [-2.41, -0.34, 32.55], [-0.03, 0.96, 31.55], [-0.03, 6.24, 30.57], [-0.02, 1.01, 28.64], [-0.03, 6.27, 27.68], [-2.52, -0.36, 26.94]], "relaxed_positions_A": [[-7.95, -0.01, 6.93], [-9.94, -1.99, 6.89], [-7.95, 3.97, 6.93], [-9.94, 1.98, 6.89], [-9.93, -1.99, 8.86], [-7.95, -1.99, 8.88], [-5.96, 3.97, 8.88], [-9.94, 1.98, 8.86], [-7.95, 1.99, 8.89], [-9.94, 3.97, 8.88], [-7.95, -0.0, 10.85], [-9.93, -1.99, 10.86], [-7.95, 3.97, 10.85], [-9.94, 1.99, 10.86], [-9.93, -1.99, 12.83], [-7.95, -1.99, 12.83], [-5.96, 3.97, 12.83], [-9.93, 1.99, 12.83], [-7.95, 1.99, 12.83], [-9.93, 3.97, 12.83], [-7.95, 0.0, 14.81], [-9.93, -1.99, 14.81], [-7.95, 3.97, 14.81], [-9.93, 1.99, 14.81], [-9.93, -1.99, 16.8], [-7.95, -1.99, 16.8], [-5.96, 3.97, 16.8], [-9.93, 1.99, 16.8], [-7.95, 1.99, 16.8], [-9.93, 3.97, 16.8], [-7.95, 0.0, 18.79], [-9.93, -1.99, 18.79], [-7.95, 3.97, 18.79], [-9.93, 1.99, 18.79], [-9.92, -1.99, 20.77], [-7.94, -1.99, 20.78], [-5.96, 3.98, 20.77], [-9.93, 1.99, 20.73], [-7.95, 1.99, 20.75], [-9.93, 3.99, 20.77], [-7.92, -0.03, 22.74], [-9.91, -1.99, 22.83], [-7.93, 4.02, 22.79], [-9.94, 1.99, 22.63], [-9.88, -1.97, 24.87], [-7.85, -1.91, 24.81], [-5.9, 4.01, 24.76], [-10.01, 1.95, 24.48], [-8.07, 1.93, 24.54], [-9.92, 3.91, 24.8], [-0.0, 7.94, 6.93], [-1.99, 5.95, 6.89], [-11.92, -0.0, 6.93], [-2.0, 1.98, 6.89], [-1.99, 5.96, 8.86], [-0.0, 5.96, 8.88], [-9.94, -0.0, 8.88], [-1.99, 1.98, 8.86], [-0.0, 1.99, 8.89], [-1.99, 3.97, 8.88], [-0.0, -0.0, 10.85], [-1.99, 5.96, 10.86], [-0.0, 3.97, 10.85], [-1.99, 1.99, 10.86], [-1.99, 5.96, 12.83], [0.0, 5.96, 12.83], [-9.93, 0.0, 12.83], [-1.99, 1.99, 12.83], [0.0, 1.99, 12.83], [-1.99, 3.97, 12.83], [0.0, 0.0, 14.81], [-1.99, 5.96, 14.81], [0.0, 3.97, 14.81], [-1.99, 1.99, 14.81], [-1.99, 5.96, 16.8], [0.0, 5.96, 16.8], [-9.93, 0.0, 16.8], [-1.99, 1.99, 16.8], [0.0, 1.99, 16.8], [-1.99, 3.97, 16.8], [0.0, 0.0, 18.79], [-1.99, 5.96, 18.79], [0.0, 3.97, 18.79], [-1.99, 1.99, 18.79], [-1.98, 5.96, 20.74], [-11.92, 1.99, 20.74], [-9.93, -0.01, 20.76], [-2.0, 1.98, 20.77], [-11.92, -1.99, 20.79], [-1.99, 3.96, 20.76], [-11.92, -3.9, 22.77], [-1.98, 5.96, 22.64], [-11.92, -0.08, 22.7], [-2.01, 1.98, 22.83], [-1.9, 5.92, 24.49], [-11.91, 1.93, 24.4], [-10.0, 0.04, 24.79], [-2.05, 2.01, 24.87], [-11.92, -1.92, 24.84], [-1.91, 4.01, 24.79], [-3.98, 3.97, 6.93], [-5.96, 1.98, 6.89], [-3.97, -0.0, 6.93], [-5.97, 5.95, 6.89], [-5.96, 1.98, 8.86], [-3.98, 1.99, 8.88], [-1.99, -0.0, 8.88], [-5.96, 5.96, 8.86], [-3.98, 5.96, 8.89], [-5.96, -0.0, 8.88], [-3.98, 3.97, 10.85], [-5.96, 1.99, 10.86], [-3.98, -0.0, 10.85], [-5.97, -1.99, 10.86], [-5.96, 1.99, 12.83], [-3.97, 1.99, 12.83], [-1.99, 0.0, 12.83], [-5.96, 5.96, 12.83], [-3.97, 5.96, 12.83], [-5.96, 0.0, 12.83], [-3.97, 3.97, 14.81], [-5.96, 1.99, 14.81], [-3.97, 0.0, 14.81], [-5.96, 5.96, 14.81], [-5.96, 1.99, 16.8], [-3.97, 1.99, 16.8], [-1.99, 0.0, 16.8], [-5.96, 5.96, 16.8], [-3.97, 5.96, 16.8], [-5.96, 0.0, 16.8], [-3.97, 3.97, 18.79], [-5.96, 1.99, 18.79], [-3.97, 0.0, 18.79], [-5.96, 5.96, 18.79], [-5.97, 1.99, 20.77], [-3.98, 1.99, 20.78], [-1.99, 0.01, 20.77], [-5.94, 5.96, 20.77], [-3.97, 5.96, 20.75], [-5.96, 0.0, 20.77], [-3.99, 3.94, 22.75], [-5.98, 2.0, 22.76], [-3.99, 0.04, 22.79], [-5.93, -1.97, 22.77], [-6.13, 2.01, 24.76], [-4.07, 2.07, 24.81], [-2.0, -0.05, 24.79], [-5.79, 5.99, 24.77], [-3.84, 5.91, 24.57], [-6.02, 0.03, 24.76], [-7.17, -0.34, 44.38], [-4.79, 0.96, 43.46], [-4.78, 6.25, 42.41], [-4.8, 0.98, 40.5], [-4.79, 6.26, 39.49], [-7.18, -0.38, 38.49], [-4.79, 6.28, 36.56], [-7.18, -0.36, 35.55], [-4.79, 0.94, 34.55], [-7.18, -0.34, 32.62], [-4.79, 0.96, 31.61], [-4.82, 6.24, 30.57], [-4.81, 1.01, 28.64], [-4.92, 6.28, 27.62], [-7.51, -0.25, 26.5], [-0.02, 3.63, 44.38], [-9.56, 0.96, 43.46], [-9.55, -1.7, 42.41], [-9.57, 0.98, 40.5], [-9.56, -1.69, 39.49], [-0.03, 3.59, 38.49], [-9.56, -1.67, 36.56], [-0.03, 3.61, 35.55], [-9.56, 0.94, 34.55], [-0.03, 3.63, 32.62], [-9.56, 0.96, 31.61], [-9.57, -1.72, 30.61], [-9.59, 0.96, 28.71], [-9.64, -1.68, 27.68], [-0.01, 3.77, 26.44], [-9.56, 3.63, 44.38], [-7.17, 4.94, 43.46], [-7.17, 2.27, 42.41], [-7.18, 4.95, 40.5], [-7.18, 2.28, 39.49], [-9.56, 3.59, 38.49], [-7.18, 2.3, 36.56], [-9.56, 3.61, 35.55], [-7.18, 4.91, 34.55], [-9.56, 3.63, 32.62], [-7.18, 4.93, 31.61], [-7.16, 2.26, 30.57], [-7.16, 4.99, 28.63], [-7.05, 2.3, 27.62], [-9.47, 3.61, 26.96], [-4.79, 3.63, 44.38], [-2.4, 4.94, 43.46], [-2.4, 2.27, 42.41], [-2.42, 4.95, 40.5], [-2.41, 2.28, 39.49], [-4.79, 3.59, 38.49], [-2.41, 2.3, 36.56], [-4.79, 3.61, 35.55], [-2.41, 4.91, 34.55], [-4.79, 3.63, 32.62], [-2.41, 4.93, 31.61], [-2.4, 2.25, 30.61], [-2.39, 4.94, 28.71], [-2.32, 2.29, 27.68], [-4.45, 3.72, 26.52], [-2.41, -0.34, 44.38], [-0.02, 0.96, 43.46], [-0.02, 6.25, 42.41], [-0.03, 0.98, 40.5], [-0.03, 6.26, 39.49], [-2.41, -0.38, 38.49], [-0.03, 6.28, 36.56], [-2.41, -0.36, 35.55], [-0.03, 0.94, 34.55], [-2.41, -0.34, 32.62], [-0.03, 0.96, 31.61], [-0.03, 6.24, 30.61], [-0.02, 1.01, 28.66], [-0.03, 6.27, 27.72], [-2.52, -0.36, 26.94]], "largest_force_eV_per_A": 0.034}, "notes_on_the_results": {"warnings": ["Another arrangement ties with the reported one, so its values could have come first.", "The comparison with measurements was made on an earlier build than this pair's runs, and wasn't repeated on theirs."]}, "run_times": ["structure search with the learned potential PET-MAD and D3 (225 atoms): 331 s on 16 vCPUs (AMD EPYC).", "r²SCAN+rVV10 potentials and edges of a bulk crystal in our DFT code, 2 runs (3 to 5 atoms): 4 to 7 s each on 16 vCPUs (AMD EPYC).", "HSE06 band edges of a bulk crystal in our DFT code, 2 runs (3 to 5 atoms): 4 to 5 s each on 16 vCPUs (AMD EPYC, Intel Xeon).", "r²SCAN+rVV10 relaxation of a slab in our DFT code, 3 runs (75 to 225 atoms): 33 to 261 s each on 16 vCPUs (Intel Xeon).", "r²SCAN+rVV10 single point of a slab in our DFT code, 3 runs (75 to 225 atoms): 40 to 208 s each on 16 vCPUs (AMD EPYC, Intel Xeon).", "structure search with the learned potential PET-MAD and D3 (225 atoms): 501 s on 16 vCPUs (AMD EPYC).", "r²SCAN+rVV10 single point of a slab in our DFT code, 3 runs (225 atoms): 303 to 421 s each on 16 vCPUs (Intel Xeon).", "r²SCAN+rVV10 single point of a slab in our DFT code, 4 runs (75 to 150 atoms): 60 to 152 s each on 8 vCPUs (AMD EPYC, Intel Xeon).", "potentials and band edges of a bulk crystal in our DFT code, in r²SCAN+rVV10, 2 runs (3 to 5 atoms): 5 to 6 s each on 16 vCPUs (AMD EPYC, Intel Xeon).", "r²SCAN+rVV10 relaxation of a slab in our DFT code, 2 runs (225 atoms): 160 to 301 s each on 16 vCPUs (Intel Xeon).", "r²SCAN+rVV10 relaxation of a slab in our DFT code, 2 runs (150 atoms): 110 to 163 s each on 8 vCPUs (Intel Xeon).", "energies of bare slabs, with their faces cut and relaxed, in the learned potential PET-MAD with D3, 2 runs (150 atoms): 36 to 40 s each on 4 vCPUs (AMD EPYC).", "HSE06 band edges of KMgH₃, at listed points and over the zone, in our DFT code (5 atoms): 9 s on 16 vCPUs (Intel Xeon).", "HSE06 band edges of Na₂Se, at listed points and over the zone, in our DFT code (3 atoms): 10 s on 16 vCPUs (AMD EPYC)."]}